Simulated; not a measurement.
{"property": "local vibrational modes of a defect", "host": "bixbyite Sc₂O₃", "formula": "Sc2O3", "defect": "F on a site of O paired with N on a site of O", "symbol": "F_O–N_O", "charge": "-1", "space_group_of_the_host": "Ia-3", "series": ["Local modes of N on a site of O paired with another defect, in bixbyite Sc₂O₃", "Local modes of F_O–N_O in bixbyite Sc₂O₃, by charge", "Local modes of F_O–N_O(-1) across hosts"], "method": "Every value is calculated by DFT, and not measured, in the plane-wave PAW program VASP 6.6.1, and is in the meta-GGA r²SCAN unless it's under another method's name. The cell has 80 sites, on the lattice of r²SCAN in our DFT code, with one mean-value k-point, a cutoff of 500 eV and the PAW files F_GW_new, N_GW_new, O_GW_new and Sc_sv_GW. Its charge has a uniform background, and its forces no correction for that. Each run began with a rough one in PBEsol, from neutral atoms, whose mismatch in charge can set off a BRMIX warning there. The form and spin that it starts from were the lowest at this charge in HSE06, in a search of many sites, shapes and spins in our DFT code, on an earlier build, in which this charge is stable for some Fermi levels. That leaves out states whose carrier spreads into the host's bands. Such a search misses a lower form in about 4% of cases. r²SCAN relaxed that start, and moved each light atom (N#2 and F#1) by ±0.02 Å along three axes. The other force constants began as the perfect supercell's in r²SCAN, with guessed springs for new bonds. Those that a local mode needs were then calculated, by further moves along it, until at least 95% of it lay along calculated moves. That analysis is by our own code. To compare methods, the screened hybrid HSE06 and the GGAs PBEsol and RPBE were each set to relax the defect in that cell, and to move it there along the highest of those modes, up to three (only the highest of a degenerate set), allowing for a small change in their shape. All keep that one lattice. Each method's own would change its values. There is no dispersion term, spin–orbit coupling, temperature or zero-point expansion of the lattice.", "lab_check": "For modes of heavier atoms, r²SCAN passed a check against 45 measured lines in semiconductors, with none in an oxide. It found no mode for one. Its harmonic values of the rest were 2.0% off on average and 9% at worst, and its changes between defects in one host were 8% off, with the right sign in 269 of the 270 that were over 3%. HSE06 was about 2% off, and PBEsol and RPBE 3 to 4% too low. Over both H and heavier atoms, 45 isotope shifts were 4.6% off. Most of the measured lines were read in abstracts, reviews and tables, and no mode in a gap of the host's bands was among them.", "known_error": "In 95 defects in oxides, nitrides and other crystals with wide gaps, a cell of about twice this size changed local modes by 0.5% on average and 2.6% at most, but for one that relaxed otherwise. A 2×2×2 k-mesh changed those of about 120 defects by 0.2% on average and 3% at most. Harder PAW files at 950 eV changed 115 defects' modes by 0.5% on average and 7% at most. Moving every atom changed three defects' by at most 0.2%. A mode near a band's edge can count as local in one cell and not in another, and one can be missed if it's weakly localised, above all in a gap, or if it lies mostly on a displaced neighbour. Under 1,000 cm⁻¹ HSE06's values, which come from its forces, are now and then rough. ", "definitions": "A local mode here lies outside the perfect crystal's phonon bands (over 1% above their top, or in a gap and 2.5% clear of them), and has at least 30% of its kinetic energy on the light atoms and their neighbours. The defect's other atoms may have modes of their own, which are given apart, and only where they were calculated and lie over 2% above the bands. The point group is that of the atoms within about 3 Å of the defect, to 0.05 Å. Modes that it makes degenerate are given as one, at their mean, since the cell's shape and its k-points can split them, and can lower the point group too. Wavenumbers are harmonic unless they're called anharmonic, and are for each element's commonest isotope. Whether a mode shows in infrared absorption or Raman scattering isn't calculated. A light atom's force constants and own wavenumbers are with every other atom held, along its three principal axes, and aren't lines of a spectrum. Its quartiles are those of the wavenumbers among which its kinetic energy along that axis is shared once all atoms move. Inside the host's bands these are rough, since they rest mostly on the perfect crystal's force constants, and are no sharp lines. A small v is a vacancy.", "notes": ["In the search this charge was stable over less than 0.15 eV of Fermi levels in HSE06 and not stable in r²SCAN, so it may not occur in equilibrium."], "structure_in_r²SCAN": {"shape": "One F lies on a 4-fold site of O, with 4 Sc at 2.13 to 2.53 Å and 4 O at 2.69 to 2.75 Å. One N lies on a 4-fold site of O, with 4 Sc at 2.02 to 2.15 Å. Those two atoms are 2.83 Å apart.", "point_group": "C1", "atoms_Å": {"F#1": "0.000 0.000 0.000", "N#2": "2.804 0.408 -0.058", "Sc#3": "1.423 1.395 -1.155", "Sc#4": "4.105 -1.035 -0.807", "Sc#5": "4.106 1.396 1.237", "Sc#6": "-0.839 -1.126 -1.601", "Sc#7": "1.896 -0.797 1.470", "Sc#8": "-0.785 1.474 1.376"}, "largest_force_left_eV/Å": 0.009}, "electrons_in_r²SCAN": {"net_spin_μB": 1, "moments_in_the_atoms'_spheres_μB": {"Sc#7": 0.14}, "least_gap_within_one_spin_at_the_k_point_eV": 0.77, "energies_of_other_net_spins_above_it_unrelaxed_eV": {"3 μB": 4.06}}, "top_of_the_host's_phonon_bands_in_r²SCAN": "703 cm⁻¹, from the force constants of a perfect cell of 160 sites. Those lack the long-range field of the longest longitudinal optical waves, which may lie higher, or in a gap. Without that field a gap among the optical bands can also close, and a mode in it then isn't listed.", "local_modes": [{"r²SCAN_wavenumber_cm⁻¹": 737, "degeneracy": 1, "lies": "5% above the host's phonon bands, but so near them that the longest longitudinal optical waves, which the cell lacks, may reach it", "motion": "It mainly stretches Sc#3–N#2.", "shares_of_its_kinetic_energy": {"N#2": 0.59, "Sc#3": 0.04}, "moves_for_a_longest_of_1": {"F#1": "-0.04 -0.03 0.03", "N#2": "0.74 -0.43 0.52", "Sc#3": "-0.12 0.05 -0.06", "Sc#4": "-0.04 0.02 -0.03"}, "changes_of_bonds_with_those_moves": {"N#2–Sc#3": 1.14, "N#2–Sc#4": -0.61, "N#2–Sc#5": -0.62, "N#2–Sc#7": -0.29}, "direction_of_N#2's_move": "13° from a ⟨111⟩ direction", "isotopes_in_r²SCAN": [{"change": "¹⁵N in place of ¹⁴N at N#2", "wavenumber_cm⁻¹": 723, "shift_cm⁻¹": -13.7}], "by_method_cm⁻¹": {"r²SCAN": 737, "HSE06": 741, "PBEsol": 710, "RPBE": 729}, "methods'_range_as_%_of_their_mean": 4.3}], "light_atoms_in_r²SCAN": [{"atom": "N#2", "neighbours_Å": {"Sc#3": 2.021, "Sc#4": 2.083, "Sc#5": 2.085, "Sc#7": 2.147}, "principal_axes": [{"axis": "-0.74 0.45 -0.50", "force_constant_eV/Å²": 22.0, "own_wavenumber_cm⁻¹": 654, "quartiles_cm⁻¹": [540, 740, 740]}, {"axis": "0.04 0.77 0.64", "force_constant_eV/Å²": 13.4, "own_wavenumber_cm⁻¹": 511, "quartiles_cm⁻¹": [430, 490, 590]}, {"axis": "0.68 0.45 -0.58", "force_constant_eV/Å²": 11.4, "own_wavenumber_cm⁻¹": 471, "quartiles_cm⁻¹": [400, 460, 530]}]}, {"atom": "F#1", "neighbours_Å": {"Sc#6": 2.13, "Sc#8": 2.164, "Sc#3": 2.304, "Sc#7": 2.529}, "principal_axes": [{"axis": "0.15 0.61 0.78", "force_constant_eV/Å²": 11.6, "own_wavenumber_cm⁻¹": 407, "quartiles_cm⁻¹": [350, 400, 450]}, {"axis": "0.76 0.43 -0.49", "force_constant_eV/Å²": 5.86, "own_wavenumber_cm⁻¹": 290, "quartiles_cm⁻¹": [260, 260, 280]}, {"axis": "0.63 -0.66 0.40", "force_constant_eV/Å²": 3.11, "own_wavenumber_cm⁻¹": 211, "quartiles_cm⁻¹": [150, 180, 200]}]}], "bonds_by_method_Å": {"mean from N#2 to Sc#3, Sc#4 and Sc#5": {"r²SCAN": 2.063, "HSE06": 2.062, "PBEsol": 2.064, "RPBE": 2.059}, "mean from F#1 to Sc#6 and Sc#8": {"r²SCAN": 2.147, "HSE06": 2.138, "PBEsol": 2.149, "RPBE": 2.158}}, "host_crystal": {"primitive_cell_Å": ["4.9169 4.9169 4.9169", "4.9169 -4.9169 -4.9169", "-4.9169 4.9169 -4.9169"], "supercell_matrices": {"80 sites": [[1, 0, 1], [0, 1, 1], [-1, -1, 0]]}}, "run_times": ["r²SCAN relaxation, force constants and local modes, in VASP, in the small cell (80 atoms): 5,578 s on 16 vCPUs (Intel Xeon).", "HSE06 relaxation and displacements, in VASP, in the small cell (80 atoms): 6,000 s on 32 vCPUs (AMD EPYC).", "PBEsol relaxation and displacements, in VASP, in the small cell (80 atoms): 1,077 s on 16 vCPUs (AMD EPYC).", "RPBE relaxation and displacements, in VASP, in the small cell (80 atoms): 1,279 s on 16 vCPUs (AMD EPYC).", "r²SCAN single point at another spin, in VASP, in the small cell (80 atoms): 328 s on 16 vCPUs (Intel Xeon)."]}